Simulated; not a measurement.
{"formula": "Eu3(BH4)3(BO3)", "space_group": "Cmc2_1", "property": "relaxed structure and formation energy", "method": {"name": "r²SCAN", "program": "dft", "known_error": "On compounds other than oxides and halides in our tests, it missed measured formation enthalpies by 0.06 eV per atom and volumes by 1.6% on average. Its competing phases and elements may have used any of our builds. Put on one zero, their energies agreed within 0.13 meV per atom in nine of ten, but about one magnetic run in fifty ended in another state."}, "notes": ["A learned potential took the relaxation's first steps, and DFT finished it. No distortion of lower symmetry was looked for, except any that an order of spins or orbitals brings, so the crystal may be unstable against one.", "The hull is built from a list of measured and predicted phases of these elements, in the same method. Most of those were relaxed by a learned potential and then loosely by DFT, which in a few left the potential's cell as it was.", "The formation energy leaves out zero-point energy, which matters with so much hydrogen.", "A label such as Eu1 counts that element's sites, in the structure's order.", "Our list of phases has no other structure of this formula, so none was compared.", "r²SCAN can make the volume of a compound of divalent Eu 5% too small.", "r²SCAN can choose the wrong magnetic order, or give one to a crystal that really has none."], "values": {"formation_energy_eV_per_atom": -1.078, "energy_above_hull_meV_per_atom": 0, "cohesive_energy_eV_per_atom": 4.16, "band_gap_eV": 0.52, "gap_is_direct": true, "least_direct_gap_eV": 0.52, "density_g_per_cm3": 3.91, "volume_Å3_per_atom": 10.81, "magnetic_order": "ferromagnetic", "kind_of_order_is_decided_in_this_method": true, "net_moment_μB_per_formula_unit": 21.0, "dimensions_of_bonding": 3, "is_polar": true, "nearest_neighbours_Å": {"H–B": 1.22, "B–O": 1.38, "Eu–O": 2.43}, "neighbours": {"Eu1 and Eu2": "3 O at 2.43 to 2.52 Å and 8 H at 2.55 to 2.79 Å", "H1, H2, H3, H4, H5, H6 and H7": "1 B at 1.22 to 1.23 Å and 2 Eu at 2.55 to 2.79 Å", "B1": "3 O at 1.38 Å", "B2 and B3": "4 H at 1.22 to 1.23 Å", "O1 and O2": "1 B at 1.38 Å and 3 Eu at 2.43 to 2.52 Å"}, "shortest_distances_of_other_pairs_Å": {"Eu–B": 2.83}, "lowest_mixture_of_other_formulas": [{"formula": "Eu(BH4)2", "space_group": "C2/c", "share_of_atoms": 0.741, "formation_energy_eV_per_atom": -0.409, "structure_is_by_analogy": true}, {"formula": "Eu5O(BO3)3", "space_group": "Cm", "share_of_atoms": 0.241, "formation_energy_eV_per_atom": -3.099, "structure_is_by_analogy": true}, {"formula": "EuB12H12", "space_group": "P31c", "share_of_atoms": 0.013, "formation_energy_eV_per_atom": -0.375, "structure_is_by_analogy": true}, {"formula": "Eu3BO5", "space_group": "Pnma", "share_of_atoms": 0.005, "formation_energy_eV_per_atom": -3.172, "structure_is_by_analogy": true}], "energy_above_that_mixture_meV_per_atom": -8}, "structure": {"cell": {"a": 9.239, "b": 8.352, "c": 12.326}, "sites": [["Eu", "4a", 0, 0.0598, 0], ["Eu", "8b", 0.2356, 0.2233, 0.2647], ["H", "4a", 0, 0.3622, 0.7916], ["H", "4a", 0, 0.4064, 0.3271], ["H", "8b", 0.1061, 0.4856, 0.1942], ["H", "8b", 0.1255, 0.2361, 0.4539], ["H", "8b", 0.1637, 0.3232, 0.9746], ["H", "8b", 0.1913, 0.128, 0.5891], ["H", "8b", 0.2413, 0.3567, 0.5592], ["B", "4a", 0, 0.0048, 0.2745], ["B", "4a", 0, 0.4978, 0.7522], ["B", "8b", 0.2251, 0.2247, 0.5184], ["O", "4a", 0, 0.1185, 0.1933], ["O", "8b", 0.129, 0.0421, 0.8208]], "relaxed_in": "r²SCAN", "before_relaxation": {"source": "a guess, made by putting other elements into another crystal's structure, and relaxing or resizing it with learned potentials", "space_group": "Cmc2_1", "cell": {"a": 9.282, "b": 8.368, "c": 12.346}, "sites": [["Eu", "4a", 0, 0.0589, 0], ["Eu", "8b", 0.2357, 0.224, 0.2645], ["H", "4a", 0, 0.3621, 0.7943], ["H", "4a", 0, 0.404, 0.3262], ["H", "8b", 0.1058, 0.4889, 0.1949], ["H", "8b", 0.1269, 0.2361, 0.4529], ["H", "8b", 0.163, 0.3229, 0.9725], ["H", "8b", 0.1913, 0.1285, 0.588], ["H", "8b", 0.2432, 0.3557, 0.5592], ["B", "4a", 0, 0.0062, 0.2745], ["B", "4a", 0, 0.4969, 0.7534], ["B", "8b", 0.2265, 0.2246, 0.5172], ["O", "4a", 0, 0.121, 0.1939], ["O", "8b", 0.1285, 0.041, 0.8205]]}}, "notes_on_the_results": {"notes": ["Through its 8 H and 3 O, each Eu shares edges with 6 Eu and 5 B, and corners with 2 Eu and 1 B. Through its 3 O, B1 shares edges with 3 Eu, and corners with 3 Eu. Through their 4 H, B2 and B3 each share edges with 4 Eu.", "The formation energy is relative to distorted bcc Eu (antiferromagnetic in r²SCAN), H₂ molecules, α-rhombohedral B and O₂ molecules.", "The relaxed crystal is itself among the listed phases, one built by analogy with a form of Ca₃H₁₂B₄O₃.", "The band gap is direct, at Γ. Both edges of the gap belong to the majority spin. r²SCAN puts europium's filled 4f states too high, so the real gap may be much wider than r²SCAN's."]}, "run_times": {"relaxation_and_ground_state": ["The learned potential PET-OMat, first guess at the structure, which DFT may not use (44 atoms): 10 s on 4 vCPUs (AMD EPYC).", "r²SCAN single point, 24 runs (spin-polarised): from 13 s (44 atoms, 32 k-points, light settings) to 72 s (44 atoms, 96 k-points) on 16 vCPUs, summing to 13 min.", "r²SCAN relaxation (44 atoms, 48 k-points, spin-polarised, 5 steps): 61 s on 16 vCPUs (Intel Xeon).", "r²SCAN single point with band energies, 2 runs (44 atoms, 96 k-points, spin-polarised): 43 s (bands at 4 k-points) and 2.2 min (bands at 70 k-points) on 16 vCPUs (Intel Xeon).", "Together these used 4.5 vCPU-hours."]}}